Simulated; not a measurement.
{"series": "Adsorption of the hydrides of Ge, As, Se and Br on fluorinated bixbyite Y₂O₃(111), with 3.1 bridging F per nm²", "what_changes": "the element", "about": "These values are gathered from the members' own records, and the series may have further members that aren't given here. A pair of members is compared in the methods that have both. The methods disagree on it if two put it in opposite orders, each by more than any stated margin, and it's otherwise too close to tell if one is within that margin. Signs are counted likewise. A percentage is null where the mean size is within the margin. Agreement between methods doesn't show that they're right.", "quantities": [{"quantity": "adsorption energy, in eV", "methods_and_checks": ["Plane-wave PAW DFT, with one adsorbate in a periodic slab's cell. A learned potential proposed the poses, r²SCAN+rVV10 relaxed the best, and the other functionals took its lowest structure, which they relaxed again on metals and left as it was elsewhere, so another form may be lower in them. Each value is for the lowest structure found in which the adsorbate stays whole, counted from the clean slab and the free adsorbate, and is negative for binding. A member that reacted in every start, or in effect in its lowest structure, is missing. Reactions weren't searched for and no barrier was calculated, so a member with no remark on a lower product may be only metastable too. Members can also differ in their cell, as each one's coverage shows, and unlike surfaces in their slab's thickness and in how fully they're ended."], "members": [{"member": "GeH4", "note": "0.5 per nm²; H partly bonded to the surface's Y at 2.69 Å; its class is unchecked against measurements", "r²SCAN+rVV10": -0.46, "rev-vdW-DF2": -0.4, "RPBE-D3": -0.45, "HSE06-D3": -0.57, "ωB97M-V": -0.48}, {"member": "AsH3", "note": "0.5 per nm²; As bonded to the surface's Y at 3.18 Å; its class is unchecked against measurements", "r²SCAN+rVV10": -0.51, "rev-vdW-DF2": -0.44, "RPBE-D3": -0.5, "HSE06-D3": -0.68, "ωB97M-V": -0.53}, {"member": "HBr", "note": "0.5 per nm²; Br bonded to the surface's Y at 3.35 Å; the search also met a lower product of a reaction, at -2.88 eV in r²SCAN+rVV10; its class is unchecked against measurements", "r²SCAN+rVV10": -0.46, "rev-vdW-DF2": -0.38, "RPBE-D3": -0.33, "HSE06-D3": -0.51, "ωB97M-V": -0.45}], "agreement": {"margin": 0.05, "all methods": {"on_each_member's_sign": {"agree": 3, "disagree": 0}, "on_each_pair's_order": {"agree": 0, "disagree": 0, "too_close_to_tell": 3}}, "rev-vdW-DF2 against r²SCAN+rVV10": {"on_each_member's_sign": {"agree": 3, "disagree": 0}, "on_each_pair's_order": {"agree": 0, "disagree": 0, "too_close_to_tell": 3}, "mean_difference": 0.07, "mean_absolute_difference_as_percent_of_the_mean_size": 14.7, "mean_absolute_difference_in_changes_between_members_as_percent_of_their_mean_size": null}, "RPBE-D3 against r²SCAN+rVV10": {"on_each_member's_sign": {"agree": 3, "disagree": 0}, "on_each_pair's_order": {"agree": 0, "disagree": 0, "too_close_to_tell": 3}, "mean_difference": 0.05, "mean_absolute_difference_as_percent_of_the_mean_size": 10.5, "mean_absolute_difference_in_changes_between_members_as_percent_of_their_mean_size": null}, "HSE06-D3 against r²SCAN+rVV10": {"on_each_member's_sign": {"agree": 3, "disagree": 0}, "on_each_pair's_order": {"agree": 0, "disagree": 0, "too_close_to_tell": 3}, "mean_difference": -0.11, "mean_absolute_difference_as_percent_of_the_mean_size": 23.1, "mean_absolute_difference_in_changes_between_members_as_percent_of_their_mean_size": null}, "ωB97M-V against r²SCAN+rVV10": {"on_each_member's_sign": {"agree": 3, "disagree": 0}, "on_each_pair's_order": {"agree": 0, "disagree": 0, "too_close_to_tell": 3}, "mean_difference": -0.01, "mean_absolute_difference_as_percent_of_the_mean_size": 3.5, "mean_absolute_difference_in_changes_between_members_as_percent_of_their_mean_size": null}}}]}